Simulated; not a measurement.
{"formula": "Hf3V4Fe2", "space_group": "P-1", "property": "magnetic ground state among collinear orders", "method": {"name": "r²SCAN", "program": "dft", "known_error": "On metals of V to Ni other than oxides and halides in our tests, it told rightly whether a magnet has a net moment or is an antiferromagnet in 82 of 96, made strong magnets' net moments 14% too large on average, and gave moments to 13 of 22 that have no magnetic order. Its competing phases and elements may have used any of our builds. Put on one zero, their energies agreed within 0.13 meV per atom in nine of ten, but about one magnetic run in fifty ended in another state."}, "notes": ["The moments are spins alone, and a site's is that within a sphere whose radius is about 0.4 of its atom's shortest bond.", "A label such as Hf1 counts that element's sites, in the structure's order.", "The values with spin–orbit coupling rest on a further run, with no atom moved and the spins started along c. All the others leave it out.", "The polarisation is averaged over about 0.1 eV.", "Moments that are too large can reverse the polarisation's sign, as they do in iron.", "In our tests r²SCAN made most magnetic metals' net moments too large, a few by over half. A weak moment can be several times too large, and even a large one may not be real."], "caution": "Some of these results are doubtful; see the notes after them.", "values": {"magnetic_order": "ferrimagnetic", "kind_of_order_is_decided_in_this_method": false, "net_moment_μB_per_formula_unit": 0.15, "magnetisation_T": 0.013, "site_moments_μB": {"Hf1": -0.16, "Hf2": -0.08, "Hf3": -0.09, "V1": -1.0, "V2": -0.57, "V3": -0.08, "V4": -0.46, "V5": -0.79, "Fe1": 2.06, "Fe2": 2.13, "Fe3": 1.54}, "spin_polarisation_at_fermi_level_percent": 28, "with_spin_orbit": {"sizes_of_spin_moments_μB": {"Hf": 0.11, "V": {"from": 0.06, "to": 0.99}, "Fe": {"from": 1.55, "to": 2.13}}, "net_spin_moment_μB_per_formula_unit": 0.23}, "without_it_on_the_same_k_points": {"sizes_of_spin_moments_μB": {"Hf": 0.11, "V": {"from": 0.06, "to": 0.99}, "Fe": {"from": 1.54, "to": 2.13}}, "net_spin_moment_μB_per_formula_unit": 0.22}, "list_of_orders": [{"order": "the ground state's order (spins opposed in all of the Fe3–V5 pairs at 2.51 Å, all of the Fe1–V1 pairs at 2.52 Å and none of the Fe3–Fe3 pairs at 5.06 Å)", "energy_meV_per_magnetic_atom": 0}, {"order": "spins opposed in all of the Fe3–V5 pairs at 2.51 Å, all of the Fe1–V1 pairs at 2.52 Å and 1/3 of the Fe3–Fe3 pairs at 5.06 Å", "energy_meV_per_magnetic_atom": 2.0}, {"order": "spins opposed in half of the Fe3–V5 pairs at 2.51 Å, all of the Fe1–V1 pairs at 2.52 Å and 1/3 of the Fe3–Fe3 pairs at 5.06 Å", "energy_meV_per_magnetic_atom": 3.7}]}, "structure": {"cell": {"a": 5.041, "b": 5.058, "c": 12.55, "alpha": 89.21, "beta": 88.73, "gamma": 60.85}, "sites": [["Hf", "2i", 0.0019, 0.4966, 0.1229], ["Hf", "2i", 0.3325, 0.8337, 0.5423], ["Hf", "2i", 0.3344, 0.8366, 0.7934], ["V", "1a", 0, 0, 0], ["V", "1g", 0, 0.5, 0.5], ["V", "2i", 0.1686, 0.1648, 0.3323], ["V", "2i", 0.3325, 0.3353, 0.6673], ["V", "2i", 0.3338, 0.828, 0.1657], ["Fe", "1d", 0.5, 0, 0], ["Fe", "1e", 0.5, 0.5, 0], ["Fe", "2i", 0.167, 0.6647, 0.3322]], "relaxed_in": "r²SCAN", "starting_structure": "a guess, made by putting other elements into another crystal's structure, and relaxing or resizing it with learned potentials"}, "ground_state": {"method": "r²SCAN", "program": "dft", "energy_above_hull_meV_per_atom": 0}, "notes_on_the_results": {"notes": ["Another order lies about as low in the rougher runs, and the net moment is small, so the kind of order isn't decided.", "By their coarse meshes of k-points, the list's energies can be several meV off.", "Spins are opposed in all of the Fe3–V5 pairs at 2.51 Å and in all of the Fe1–V1 pairs at 2.52 Å.", "This is the lowest state found from 64 collinear starts. The list's distances and energies, per magnetic atom, are from rougher runs with fewer k-points, on the structure relaxed from parallel spins. Some spins of a parallel start turned over by themselves, so there is no relaxed parallel state to compare with. The list leaves out further states, from +5.3 up. The atoms that count as magnetic here are half of the V and all of the Fe."]}}